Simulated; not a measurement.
{"material": "amorphous Si₄₂Y₃₅Al₂₃ oxide", "family": "silicate, aluminate and oxynitride glasses", "design": {"Al": 23, "Mg": 0, "Sr": 0, "La": 0, "Y": 35, "Sc": 0, "Ta": 0, "Ti": 0, "nitrogen": 0}, "nominal_atomic_percent": {"Si": 15.5, "Y": 12.91, "Al": 8.49, "O": 63.1}, "method": "One small cell of this glass, which a learned potential quenched from the melt. r²SCAN in the DFT code relaxed the atoms without spin, in a cell whose volume the potential had set, and HSE06 was run on the result. A gap lies between a cell's highest filled and lowest empty levels at Γ, so tail and defect states count. The formation energy is from the elements' crystals and O₂ and N₂ molecules, with no correction. The quench is many orders of magnitude faster than any real melt's, and the glass has no hydrogen or pores, so a deposited film may be denser or lighter. This composition may crystallise or unmix when it is really melted.", "check_against_measurements": "None of these values has been checked against measurements.", "atoms_in_the_cell": {"Al": 7, "O": 51, "Si": 12, "Y": 11}, "shows_crystalline_order": false, "formation_energy_ev_per_atom": -3.284, "r2scan_gap_ev": 4.404, "hse06_gap_ev": 5.505, "relaxation": {"converged": true, "steps": 7, "energy_change_ev": -0.101, "largest_force_left_ev_per_angstrom": 0.021}, "structure_from_the_learned_potential": {"cubic_cell_side_angstrom": 10.272, "positions_angstrom": {"Al": [[5.191, 3.457, 3.897], [7.496, 6.295, 7.834], [5.082, 7.774, 9.222], [6.012, 4.666, 1.011], [7.515, 2.409, 1.79], [7.77, 9.124, 9.343], [9.749, 4.226, 7.947]], "O": [[8.254, 7.986, 8.099], [6.042, 2.44, 5.154], [0.544, 1.402, 8.875], [0.698, 8.542, 1.033], [5.942, 9.351, 9.377], [4.114, 4.352, 7.946], [1.084, 3.966, 8.682], [10.265, 0.953, 1.812], [3.869, 2.243, 3.372], [9.253, 9.827, 3.822], [5.117, 10.104, 3.384], [3.693, 7.41, 8.184], [9.794, 7.203, 4.605], [1.584, 5.539, 5.301], [5.672, 3.596, 9.814], [9.924, 0.144, 6.728], [0.509, 1.772, 4.323], [6.122, 3.45, 2.3], [9.11, 2.646, 7.381], [1.145, 7.428, 8.853], [6.87, 0.133, 6.194], [2.592, 10.208, 3.741], [3.555, 7.45, 3.045], [7.358, 5.796, 1.033], [6.997, 7.677, 3.609], [1.989, 3.721, 1.708], [6.613, 1.052, 1.077], [7.444, 6.823, 6.062], [6.813, 4.465, 7.316], [8.359, 2.056, 3.325], [2.893, 2.179, 9.454], [2.566, 9.677, 8.997], [6.121, 6.481, 8.884], [8.382, 0.438, 8.896], [3.868, 4.375, 4.602], [4.589, 7.895, 0.679], [5.032, 6.93, 5.349], [3.664, 0.528, 1.299], [1.987, 2.33, 6.798], [9.533, 5.185, 6.514], [2.326, 6.506, 0.72], [6.596, 4.965, 4.361], [8.724, 5.217, 8.99], [4.235, 0.454, 6.035], [2.214, 8.635, 6.49], [9.816, 4.534, 4.092], [8.053, 8.692, 0.793], [8.537, 3.568, 0.817], [9.987, 6.155, 0.721], [4.457, 5.418, 1.329], [5.594, 2.093, 7.702]], "Si": [[5.665, 1.209, 6.208], [3.719, 6.866, 1.595], [6.516, 6.552, 4.741], [5.618, 3.757, 8.137], [0.918, 7.196, 0.191], [3.798, 0.71, 2.93], [10.257, 5.733, 5.117], [2.353, 8.364, 8.109], [1.725, 2.463, 8.354], [9.452, 1.119, 7.937], [9.699, 1.066, 3.303], [8.677, 5.133, 0.38]], "Y": [[9.242, 8.007, 2.527], [1.553, 0.36, 0.491], [5.058, 1.158, 9.796], [3.522, 5.608, 6.271], [1.861, 3.638, 3.763], [2.891, 4.32, 0.01], [8.112, 3.543, 5.233], [6.179, 9.194, 1.733], [1.694, 0.49, 5.738], [4.037, 8.775, 4.807], [8.429, 8.899, 5.916]]}}, "structure_relaxed_by_dft": {"cubic_cell_side_angstrom": 10.272, "positions_angstrom": {"Al": [[5.162, 3.43, 3.876], [7.511, 6.301, 7.833], [5.087, 7.77, 9.204], [6.009, 4.665, 1.0], [7.537, 2.405, 1.782], [7.809, 9.129, 9.384], [9.748, 4.235, 7.954]], "O": [[8.281, 7.994, 8.13], [6.017, 2.435, 5.138], [0.563, 1.425, 8.882], [0.715, 8.517, 1.024], [5.965, 9.345, 9.417], [4.14, 4.345, 7.913], [1.103, 3.978, 8.665], [10.235, 0.888, 1.821], [3.85, 2.236, 3.35], [9.269, 9.859, 3.895], [5.082, 10.076, 3.38], [3.696, 7.426, 8.158], [9.812, 7.232, 4.658], [1.58, 5.558, 5.367], [5.681, 3.58, 9.811], [9.939, 0.168, 6.751], [0.525, 1.798, 4.307], [6.138, 3.451, 2.293], [9.119, 2.653, 7.392], [1.127, 7.415, 8.833], [6.85, 0.131, 6.2], [2.557, 10.214, 3.705], [3.488, 7.43, 3.001], [7.362, 5.776, 1.019], [7.025, 7.689, 3.597], [1.902, 3.677, 1.704], [6.619, 1.052, 1.074], [7.422, 6.866, 6.08], [6.833, 4.451, 7.308], [8.367, 2.062, 3.329], [2.91, 2.201, 9.441], [2.532, 9.654, 9.006], [6.126, 6.481, 8.863], [8.406, 0.444, 8.92], [3.863, 4.393, 4.552], [4.601, 7.857, 0.664], [5.031, 6.946, 5.299], [3.669, 0.528, 1.282], [2.004, 2.338, 6.786], [9.491, 5.211, 6.529], [2.327, 6.478, 0.673], [6.629, 4.996, 4.365], [8.719, 5.209, 9.006], [4.212, 0.455, 6.011], [2.183, 8.637, 6.481], [9.836, 4.565, 4.119], [8.075, 8.716, 0.841], [8.58, 3.547, 0.821], [9.997, 6.134, 0.727], [4.437, 5.384, 1.34], [5.6, 2.079, 7.699]], "Si": [[5.642, 1.202, 6.19], [3.702, 6.844, 1.565], [6.534, 6.58, 4.739], [5.626, 3.745, 8.123], [0.912, 7.174, 0.167], [3.784, 0.696, 2.917], [10.262, 5.756, 5.152], [2.346, 8.353, 8.092], [1.746, 2.475, 8.336], [9.463, 1.137, 7.962], [9.705, 1.079, 3.318], [8.684, 5.11, 0.388]], "Y": [[9.291, 8.079, 2.572], [1.543, 0.358, 0.486], [5.076, 1.15, 9.792], [3.559, 5.599, 6.259], [1.835, 3.658, 3.78], [2.871, 4.281, 0.061], [8.091, 3.574, 5.243], [6.161, 9.156, 1.729], [1.693, 0.512, 5.733], [3.971, 8.752, 4.774], [8.435, 8.911, 5.963]]}}, "run_times": ["a learned potential's quench at 7 K/ps in LAMMPS, 4 melts to a run, 4 runs (401 atoms): 2,338 to 3,444 s each on 4 vCPUs (AMD EPYC).", "a learned potential's quench of 6 small cells in LAMMPS (81 atoms): 243 s on 4 vCPUs (AMD EPYC).", "r²SCAN relaxation, 6 runs (79 to 81 atoms): 27 to 67 s each on 16 vCPUs (AMD EPYC, Intel Xeon).", "r²SCAN single point, 6 runs (79 to 81 atoms): 7 to 13 s each on 16 vCPUs (Intel Xeon).", "HSE06 single point, 6 runs (79 to 81 atoms): 12 to 32 s each on 16 vCPUs (AMD EPYC, Intel Xeon)."]}